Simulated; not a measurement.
{"step": "cod* → cyclo[CH2CH2CHCHCH2CHCHCH]* + H*", "abbreviations": {"cod": "1,5-cyclooctadiene, C8H12"}, "face": "θ-CuAl₂(001)", "method": "r²SCAN+rVV10 single points in two plane-wave PAW programs, our DFT code and VASP 6.6.1 (at 600 eV, mostly on its GW or hard potentials, with real-space projectors and from a rough start in RPBE), on a saddle and the minima on its two sides, as rev-vdW-DF2 made them from a learned potential's path. They share the slab of 88 atoms, the k-mesh and the smearing. Both values are without spin, so that they can be compared. rev-vdW-DF2 found no moment at the saddle, though r²SCAN may have a lower, magnetic state. The minima needn't be the lowest states of the reactants and products, and a star marks what is adsorbed. This tests the programs, and says nothing of the functional's own error.", "bonded": {"before": "C to 1 Al (×2)", "top": "C to 1 Al (×3); H to 1 Al", "after": "C to 1 Al (×3); H to 1 Al"}, "top_above_the_minimum_before_it_eV": {"our DFT code": 0.828, "VASP": 0.824, "difference": "0.004 eV, 0.5% of their mean size"}, "top_above_the_minimum_after_it_eV": {"our DFT code": 0.304, "VASP": 0.297, "difference": "0.007 eV, 2.3% of their mean size"}, "run_times": ["r²SCAN+rVV10 single point on a slab in our DFT code, with a search for lower electronic states, 3 runs (108 atoms): 137 to 456 s each on 16 vCPUs (AMD EPYC, Intel Xeon)."]}